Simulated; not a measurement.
{"material": "P6₃/mmc TaS₂(0001) on Pn-3m Cu₂O(111)", "family": "metals on semiconductors and insulators", "design": {"substrate": "Cu2O", "film": "TaS2", "fit": 1}, "method": "One abrupt interface between two stoichiometric slabs in vacuum, at 0 K, with the film strained to the substrate. Indices are on the axes of each space group's standard setting. Each crystal was relaxed beforehand in r²SCAN+rVV10 in VASP. The learned potential PET-MAD ranked its faces and endings, and with D3 chose the arrangement, and but for magnetic metals and some other magnets set the film's thinning and inner displacements and each slab's far face, which DFT holds as they are. r²SCAN+rVV10 in our DFT code (PAW, 480 eV, dipole correction) relaxed up to 6 Å on each side of the interface, and the same atoms of each slab alone, for up to three pairs of endings. The values are those of the pair with the highest work of separation less the cost of its two cuts, which is the potential's less what the bare slabs gain in DFT. Band edges are those of the unstrained bulk crystals in HSE06, plus any spin–orbit shift from r²SCAN in VASP, lined up by the atoms' potentials in each slab's middle, and followed to the interface along any field there.", "check_against_measurements": {"summary": "The barriers were compared with published measurements on 249 pairs, whatever face was measured and with a pair's two barriers related by its measured gap, and were 0.45 eV off for electrons and 0.53 for holes (root mean square), with the largest misses on wide gaps. Their differences between two substrates under one metal beat predicting none, though for electrons only narrowly without the gaps of over 5 eV, but those between two metals on one substrate didn't: they were 0.44 eV off against 0.38, though 70% of those measured at 0.2 eV or more had the right sign. The works were compared with those of 62 pairs, mostly from liquid drops on ceramics or glass and then raised by 28% (the median by which the solid metals' calculated surface energies exceed their liquids' measured surface tensions), and were 0.76 J/m² too high on average, most of all on nitrides, SiC and diamond, and their differences were worse than predicting none (1.04 against 0.54 J/m²). The dipole is unchecked. Where two metals' barriers were calculated to differ by 0.65 eV or more, the measured difference was typically a third of that, so a ranking of metals is the calculation's, and may not hold in real contacts. The 25 electron barriers that were calculated at 0.6 eV or less, with 1.5 eV or more for holes, were 0.5 eV too low on average. About a fifth of the library was added after this comparison: most of its magnets, ordered alloys and semimetals, every crystal of over 24 atoms, and those with Pr, Nd or a noble gas. Eleven electron barriers with those metals, seven of them Cr's, were then 0.77 eV off, or 0.43 without Cr on BN, which was 2.2 eV too low. Three more were stopped unfinished.", "properties": {"electron barrier": {"bar": "missed, with an error in a change of substrate of 0.63 eV, against a bar of 0.40 and 1.31 for predicting no change", "least_change_taken_as_resolved": "0.65 eV"}, "hole barrier": {"bar": "missed, with an error in a change of substrate of 0.80 eV, against a bar of 0.40 and 1.71 for predicting no change", "least_change_taken_as_resolved": "0.8 eV"}}, "failed": {"a barrier's change between two metals on one substrate": "an error of 0.44 eV, against a bar of 0.40 and 0.38 for predicting no change", "work of separation": "an error in a change of 1.04 J/m², against a bar of 0.45 and 0.54 for predicting no change"}}, "known_limit": "Against measurements of liquid metals on crystals with a gap, this method's works of separation did worse than predicting no change. They are those of ideal, clean faces, and can be many times the measured ones, above all on diamond, SiC and nitrides.", "warnings": ["Nothing tests how far the two crystals would react in time, or whether this interface could be grown. Other faces, endings or oxygen contents can give very different values."], "substrate": {"formula": "Cu2O", "space_group": "Pn-3m", "lattice_lengths_A": [4.24, 4.24, 4.24], "face": "(111)", "cells_in_the_ending": 1, "outer_planes_before_relaxing": "O, Cu₄ at 0.6 Å, O at 1.2 Å, O at 2.4 Å", "on_the_relaxed_bare_face": "each element's outermost atom lies at a depth of 0.0 Å for O and 0.6 Å for Cu", "hse06_gap_eV": 1.95, "r2scan_rvv10_gap_without_spin_orbit_coupling_eV": 0.79, "spin_orbit_coupling_included": true, "bare_ionisation_energy_eV": 5.73, "bare_electron_affinity_eV": 3.78}, "film": {"formula": "TaS2", "space_group": "P6_3/mmc", "lattice_lengths_A": [3.322, 3.322, 12.152], "face": "(0001)", "cells_in_the_ending": 1, "outer_planes_before_relaxing": "S, Ta at 1.6 Å", "on_the_relaxed_bare_face": "each element's outermost atom lies at a depth of 0.0 Å for S and 1.5 Å for Ta", "note": "The lattice lengths are the unstrained crystal's, and the bare levels the strained film's.", "bare_work_function_eV": 6.21}, "fit": "3 cells of TaS₂(0001) on 1 of Cu₂O(111), with [01-10] along [10-1], in 31.1 Å² and 72 atoms; the film is strained by +4.2% and +4.2% in the plane and −0.2% along its normal", "values": {"electron_barrier_eV": 1.09, "hole_barrier_eV": 0.86, "work_of_separation_J_per_m2": 0.89, "shortest_distance_across_A": 2.22, "interface_dipole_eV": 1.34}, "standard_errors": {}, "definitions": {"electron_barrier_eV": "The substrate's conduction edge less the Fermi level.", "hole_barrier_eV": "The Fermi level less the substrate's valence edge.", "work_of_separation_J_per_m2": "The energy to part the interface into two relaxed slabs, with the film still strained.", "shortest_distance_across_A": "The shortest distance between an atom of the substrate and one of the film.", "interface_dipole_eV": "How far joining raises the film's levels against the substrate's, from where a common vacuum level puts them."}, "search": ["the learned potential PET-MAD, with D3's dispersion, relaxed 32 placings, and has a work of separation of 1.05 J/m² for this one", "Cu₂O ends, before relaxing and in one cell of its face, in O, Cu₄ at 0.6 Å, O at 1.2 Å, O at 2.4 Å", "TaS₂ ends, before relaxing and in one cell of its face, in S, Ta at 1.6 Å"], "other_endings": [], "bonding": "shortest distance across 2.22 Å (S–Cu, the film's atom first); contacts within 1.17 times their covalent radii and 0.7 Å of both atoms' shortest: S–Cu 9.6 per nm² at 2.22–2.76 Å", "structure": {"cell_A": [[5.996, 0.0, 0.0], [-2.998, 5.193, 0.0], [0.0, 0.0, 44.8]], "symbols": "O Cu Cu Cu Cu O O Cu Cu Cu Cu O O Cu Cu Cu Cu O O Cu Cu Cu Cu O O Cu Cu Cu Cu O O Cu Cu Cu Cu O O Cu Cu Cu Cu O O Cu Cu Cu Cu O O Cu Cu Cu Cu O S Ta S S Ta S S Ta S S Ta S S Ta S S Ta S", "substrate_atoms": 54, "positions_from_the_learned_potential_A": [[3.0, 1.24, 6.71], [0.07, 2.38, 7.59], [4.49, 0.47, 7.38], [1.52, 0.44, 7.36], [2.97, 2.92, 7.37], [3.0, 4.71, 7.86], [-0.02, 3.45, 9.15], [3.0, 4.97, 9.7], [1.47, 2.62, 9.82], [-1.5, 2.6, 9.82], [-0.01, 5.18, 9.73], [2.99, 1.71, 10.34], [0.0, 0.0, 11.54], [3.0, 1.73, 12.15], [-1.5, 4.33, 12.15], [1.5, 4.33, 12.15], [-0.0, 1.73, 12.15], [-0.0, 3.46, 12.76], [3.0, 1.73, 13.98], [-0.0, 3.46, 14.59], [4.5, 0.87, 14.59], [1.5, 0.87, 14.59], [3.0, 3.46, 14.59], [0.0, 0.0, 15.21], [0.0, 3.46, 16.43], [0.0, 0.0, 17.04], [1.5, 2.6, 17.04], [-1.5, 2.6, 17.04], [3.0, -0.0, 17.04], [3.0, 1.73, 17.65], [0.0, 0.0, 18.88], [3.0, 1.73, 19.49], [-1.5, 4.33, 19.49], [1.5, 4.33, 19.49], [0.0, 1.73, 19.49], [0.0, 3.46, 20.1], [3.0, 1.73, 21.33], [0.0, 3.46, 21.94], [4.5, 0.87, 21.94], [1.5, 0.87, 21.94], [3.0, 3.46, 21.94], [6.0, 0.0, 22.5], [-0.02, 3.46, 23.76], [3.0, 5.12, 24.31], [1.49, 2.59, 24.43], [4.44, 2.61, 24.39], [2.97, 0.01, 24.43], [2.98, 1.72, 25.15], [2.95, 5.14, 26.13], [3.54, 1.7, 26.98], [-1.53, 4.3, 26.64], [1.42, 4.29, 26.59], [-0.01, 1.72, 26.43], [-0.06, 3.39, 27.0], [-0.71, 3.49, 38.09], [3.29, 0.04, 36.58], [-0.71, 3.5, 35.08], [1.35, 0.05, 32.16], [0.34, 5.18, 30.66], [1.36, 0.01, 29.13], [5.29, 0.03, 38.09], [0.29, 1.77, 36.58], [5.29, 0.03, 35.08], [4.37, 1.74, 32.1], [0.38, 1.77, 30.62], [4.26, 1.74, 29.09], [2.29, 1.76, 38.09], [3.29, 3.5, 36.58], [2.29, 1.77, 35.08], [1.35, 3.47, 32.18], [3.36, 3.51, 30.68], [1.43, 3.52, 29.2]], "relaxed_positions_A": [[3.0, 1.24, 6.71], [0.07, 2.38, 7.59], [4.49, 0.47, 7.38], [1.52, 0.44, 7.36], [2.97, 2.92, 7.37], [3.0, 4.71, 7.86], [-0.02, 3.45, 9.15], [3.0, 4.97, 9.7], [1.47, 2.62, 9.82], [-1.5, 2.6, 9.82], [-0.01, 5.18, 9.73], [2.99, 1.71, 10.34], [0.0, 0.0, 11.54], [3.0, 1.73, 12.15], [-1.5, 4.33, 12.15], [1.5, 4.33, 12.15], [0.0, 1.73, 12.15], [0.0, 3.46, 12.76], [3.0, 1.73, 13.98], [0.0, 3.46, 14.59], [4.5, 0.87, 14.59], [1.5, 0.87, 14.59], [3.0, 3.46, 14.59], [0.0, 0.0, 15.21], [0.0, 3.46, 16.43], [0.0, 0.0, 17.04], [1.5, 2.6, 17.04], [-1.5, 2.6, 17.04], [3.0, 0.0, 17.04], [3.0, 1.73, 17.65], [0.0, 0.0, 18.88], [3.0, 1.73, 19.49], [-1.5, 4.33, 19.49], [1.5, 4.33, 19.49], [0.0, 1.73, 19.49], [0.0, 3.46, 20.1], [3.0, 1.73, 21.33], [0.0, 3.46, 21.94], [4.5, 0.87, 21.94], [1.5, 0.87, 21.94], [3.0, 3.46, 21.94], [6.0, 0.0, 22.49], [-0.01, 3.45, 23.76], [2.97, 5.13, 24.31], [1.5, 2.57, 24.43], [4.45, 2.57, 24.41], [2.98, -0.0, 24.44], [2.98, 1.71, 25.17], [2.93, 5.1, 26.12], [3.54, 1.71, 27.01], [-1.54, 4.24, 26.58], [1.4, 4.26, 26.64], [0.0, 1.68, 26.46], [-0.08, 3.36, 27.03], [-0.63, 3.52, 38.14], [3.37, 0.06, 36.62], [-0.63, 3.52, 35.12], [1.34, 0.1, 32.18], [0.33, 5.2, 30.69], [1.35, 0.07, 29.15], [5.37, 0.05, 38.14], [0.37, 1.79, 36.62], [5.37, 0.06, 35.12], [4.36, 1.77, 32.12], [0.36, 1.81, 30.65], [4.24, 1.76, 29.12], [2.37, 1.78, 38.14], [3.37, 3.52, 36.62], [2.37, 1.79, 35.12], [1.36, 3.51, 32.2], [3.38, 3.55, 30.7], [1.43, 3.54, 29.2]], "largest_force_eV_per_A": 0.035}, "run_times": ["structure search with the learned potential PET-MAD and D3 (72 atoms): 196 s on 16 vCPUs (AMD EPYC).", "r²SCAN+rVV10 potentials and edges of a bulk crystal in our DFT code (6 atoms): 6 s on 16 vCPUs (AMD EPYC).", "HSE06 band edges of a bulk crystal in our DFT code (6 atoms): 9 s on 16 vCPUs (AMD EPYC).", "r²SCAN+rVV10 relaxation of a slab in our DFT code, 3 runs (18 to 72 atoms): 20 to 193 s each on 16 vCPUs (AMD EPYC).", "r²SCAN+rVV10 single point of a slab in our DFT code, 3 runs (18 to 72 atoms): 12 to 199 s each on 16 vCPUs (AMD EPYC)."]}